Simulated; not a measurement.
{"property": "segregation of a dopant, solute or vacancy to a planar fault", "host": "CdS", "host_structure": "wurtzite", "fault": "I2 stacking fault on (0 0 0 1)", "guest": "Na on a site of Cd, at a charge of −1", "series": ["Guests on sites of Cd at the I2 stacking fault on (0 0 0 1) in wurtzite CdS"], "definition": "A segregation energy is that of the cell with the guest at a site, less that with it at the reference, 13.1 Å from the fault's middle. A negative one means that the fault binds the guest. The cell has a uniform background of opposite charge, and no free carriers. The record is for this charge alone, which needn't be the stable one. The fault is polar: in r²SCAN an electron's potential energy steps by −0.079 eV across it, as the height rises towards the cation face. So a negative guest lies 0.079 eV higher anywhere below the fault, until free carriers screen the step. Its energies are shifted to count from the crystal on the other side, with the repeated cell's own field taken out. Every method takes r²SCAN's step, so they agree more than they otherwise would.", "method": "r²SCAN, with plane waves and PAW, in a fixed periodic cell of 192 sites, in which the faults lie 27 Å apart and the guest 14.4 Å from its images. The learned potential PET-MAD, which knows no charge, relaxed 20 starts, with the guest or its neighbours pushed off each site. r²SCAN relaxed every atom, from each ideal site, shaken and without symmetry. The plane waves faded out smoothly about a cutoff of 390 eV, with Gaussian smearing of 0.01 eV, and energies are taken to zero width. The k-mesh was 2×2×1, shifted off Γ. The DFT code's search for lower electronic states ran on each final structure, and included magnetic ones. HSE06 and PBEsol repeated the main sites as single points on r²SCAN's structures, at 300 and 300 eV. The structures were scaled by 0.991 for PBEsol, which brings the pure host to that functional's own volume. There is no spin–orbit coupling, and no vibration or temperature. Neighbours are listed out to 3.10 Å, or to 1.22 times the nearest one's distance if that is more.", "known_errors": "No segregation energy has been checked against a measurement. Wider or longer cells moved ten guests' energies by 0.003 eV (3%) on average, and at most by 0.019. A search with about three times the starts, and harder shakes, changed one of 32 cases drawn at random by over 0.01 eV: an interstitial H, by 0.08. None of those guests had a lone pair.", "segregation_energy_on_the_site_nearest_the_fault's_middle_eV": {"r2SCAN": 0.042, "HSE06": 0.041, "PBEsol": 0.043}, "agreement": "The methods agree on the sign. They span 0.002, or 5% of their mean size.", "lowest_site_near_the_fault": {"height_ang": 3.8, "segregation_energy_eV": {"r2SCAN": 0.01, "HSE06": 0.009, "PBEsol": 0.011}}, "sites": [{"height_ang": 0.42, "segregation_energy_eV": {"r2SCAN": 0.042, "HSE06": 0.041, "PBEsol": 0.043}, "r2SCAN": {"without_the_guest": {"stacking": "cubic", "neighbours_ang": "3 S at 2.545, 1 S at 2.550", "bader_charge_e": 0.94}, "neighbours_ang": "3 S at 2.652, 1 S at 2.660", "move_off_the_site_ang": 0.03, "bader_charge_e": 0.84, "gap_on_a_mesh_that_misses_the_band_edges_eV": 2.06}}, {"height_ang": -2.97, "segregation_energy_eV": {"r2SCAN": 0.074, "HSE06": 0.074, "PBEsol": 0.074}, "r2SCAN": {"without_the_guest": {"stacking": "cubic", "neighbours_ang": "3 S at 2.544, 1 S at 2.550", "bader_charge_e": 0.94}, "neighbours_ang": "3 S at 2.651, 1 S at 2.666", "move_off_the_site_ang": 0.0, "bader_charge_e": 0.84, "gap_on_a_mesh_that_misses_the_band_edges_eV": 2.02}}, {"height_ang": 3.8, "segregation_energy_eV": {"r2SCAN": 0.01, "HSE06": 0.009, "PBEsol": 0.011}, "r2SCAN": {"without_the_guest": {"stacking": "hexagonal", "neighbours_ang": "4 S at 2.547", "bader_charge_e": 0.94}, "neighbours_ang": "3 S at 2.653, 1 S at 2.659", "move_off_the_site_ang": 0.03, "bader_charge_e": 0.84, "gap_on_a_mesh_that_misses_the_band_edges_eV": 2.08}}, {"height_ang": 10.57, "segregation_energy_eV": {"r2SCAN": 0.0}, "r2SCAN": {"without_the_guest": {"stacking": "hexagonal", "neighbours_ang": "4 S at 2.546", "bader_charge_e": 0.95}, "neighbours_ang": "3 S at 2.652, 1 S at 2.664", "move_off_the_site_ang": 0.01, "bader_charge_e": 0.84, "gap_on_a_mesh_that_misses_the_band_edges_eV": 2.03}}, {"height_ang": -13.12, "role": "the reference", "stands_at_eV": 0.079, "r2SCAN": {"without_the_guest": {"stacking": "hexagonal", "neighbours_ang": "4 S at 2.546", "bader_charge_e": 0.95}, "neighbours_ang": "3 S at 2.653, 1 S at 2.665", "move_off_the_site_ang": 0.0, "bader_charge_e": 0.84, "gap_on_a_mesh_that_misses_the_band_edges_eV": 2.0}}], "clean_fault_r2SCAN": {"energy_mJ_per_m2": 12.5, "expansion_along_the_normal_ang": 0.011, "volume_for_each_site_ang3": 25.41}, "perfect_crystal_r2SCAN": {"space_group": "P6_3mc (186)", "unstrained_cell_to_which_the_indices_refer": {"a_ang": 4.164, "b_ang": 4.164, "c_ang": 6.765, "alpha": 90.0, "beta": 90.0, "gamma": 120.0}, "bulk_modulus_at_fixed_shape_and_sites_GPa": 60, "unstrained_gap_eV": 1.64}, "structures_r2SCAN": {"about": "The atoms are those nearest the guest, in Å from it, with z along the fault's normal.", "cell_ang": [[12.492, -7.212, 0.0], [0.0, 14.424, 0.0], [-2.082, -1.202, 27.071]], "at_a_height_of_0.42_ang": ["Na 0.000 0.000 0.000", "S -2.163 -1.249 -0.894", "S 0.000 2.497 -0.894", "S 2.163 -1.248 -0.894", "S 0.000 0.000 2.660", "Cd -2.069 1.194 3.375", "Cd 0.000 -2.389 3.375", "Cd 2.069 1.195 3.376", "Cd 2.100 -3.590 -0.042", "Cd -4.159 -0.024 -0.042", "Cd -2.059 3.614 -0.042", "Cd 2.059 3.614 -0.042", "Cd 4.159 -0.024 -0.042", "Cd -2.100 -3.590 -0.043", "Cd -2.102 -1.213 -3.388", "Cd 0.000 2.427 -3.387", "Cd 2.102 -1.213 -3.387"], "at_the_reference": ["Na 0.000 0.000 0.000", "S 2.169 1.255 -0.870", "S -0.001 -2.506 -0.870", "S -2.171 1.253 -0.870", "S -0.003 0.001 2.665", "Cd 2.093 1.210 -3.362", "Cd -0.001 -2.417 -3.362", "Cd 2.064 1.193 3.387", "Cd -0.002 -2.385 3.386", "Cd -2.097 1.211 -3.362", "Cd -2.069 1.195 3.387", "Cd 4.161 0.027 -0.018", "Cd 2.058 -3.617 -0.017", "Cd 2.101 3.594 -0.017", "Cd -2.061 -3.617 -0.017", "Cd -4.164 0.026 -0.018", "Cd -2.105 3.592 -0.017", "S -0.001 0.001 -4.211"]}, "run_times": ["r²SCAN relaxation of the perfect crystal, in the DFT code (4 atoms): 13 s on 8 vCPUs (AMD EPYC).", "r²SCAN relaxation of a fault, with single points of it and of the perfect crystal, in the DFT code, 2 runs (16 to 28 atoms): 48 to 84 s each on 16 vCPUs (AMD EPYC).", "a search of a guest's sites and forms on the learned potential PET-MAD (192 atoms): 101 s on 16 vCPUs (AMD EPYC).", "r²SCAN runs of the wide cell without a guest, in the DFT code, 2 runs (192 atoms): 37 to 212 s each on 16 vCPUs (AMD EPYC, Intel Xeon).", "r²SCAN relaxation and single point of a guest at one site, in the DFT code, 5 runs (192 atoms): 536 to 787 s each on 16 vCPUs (AMD EPYC, Intel Xeon).", "HSE06 single points on r²SCAN's structures, in the DFT code (192 atoms): 4,134 s on 32 vCPUs (AMD EPYC 9755).", "PBEsol search for the perfect crystal's volume, in the DFT code (4 atoms): 5 s on 8 vCPUs (AMD EPYC).", "PBEsol single points on r²SCAN's structures, in the DFT code, 4 runs (192 atoms): 179 to 1,338 s each on 16 vCPUs (AMD EPYC, Intel Xeon)."]}